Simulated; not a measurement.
{"formula": "AgGa2", "space_group": "I4/mcm", "property": "orbital make-up of the electronic states", "method": {"name": "r²SCAN, with Löwdin's projections of the states", "program": "our DFT code", "known_error": "In our tests on 61 crystals, our DFT code and VASP agreed within 0.05 eV on a centre and 1 point on a share nine times in ten, but another choice of orbitals often changes a share by 10 to 60% of itself, and typically moves a centre by 0.1 eV, or by 0.3 for an early metal's d and 0.7 for a metal's p."}, "notes": ["Our DFT code projects the states on free atoms' orbitals, made orthogonal by Löwdin's method, and our own script averages over energy, so counts and shares are approximate.", "A shell's centre is the mean energy of the middle 80% of its filled states, over all its element's atoms, and its marks are the means around their 10% and 90% points. Its count includes its share of the bonds, so a formally empty shell has one too.", "Energies are from the Fermi level, and states are counted down to −12 eV, or −17 for Ga 4s and Ga 4p. A shell may have gaps between its marks, so its centre is a mean and needn't be a level. Weight in a distant band can pull a mark far out, and the centre too.", "Densities of states are of both spins, and are converged to about 5%, except beside narrow peaks and in dips. Those at the Fermi level are averaged over about 0.1 eV, so beside a steep edge they take in its tail.", "The rest of the states lies in shells that aren't named, such as most elements' outer s, or in no orbital, as between the atoms. Most metals' empty p shells aren't projected on, so their neighbours' counts and shares take in part of that weight."], "values": {"filled_shells": {"Ag 4d": {"electrons_per_atom": 9.7, "centre_eV": -5.74, "lower_mark_eV": -7.0, "upper_mark_eV": -4.4}, "Ga 4s": {"electrons_per_atom": 1.3, "centre_eV": -5.7, "lower_mark_eV": -9.3, "upper_mark_eV": -1.4}, "Ga 4p": {"electrons_per_atom": 2.0, "centre_eV": -3.72, "lower_mark_eV": -8.3, "upper_mark_eV": -0.5}}, "states_at_the_fermi_level_per_eV_per_atom": 0.36, "mean_states_per_eV_per_atom_in_ranges_from_the_fermi_level": {"−1.5 to 0 eV": 0.34, "−0.3 to 0 eV": 0.34, "0 to 0.3 eV": 0.35, "0 to 1.5 eV": 0.33}, "shares_at_the_fermi_level_percent": {"Ga 4p": 69, "Ga 4s": 16, "Ag 4d": 6, "the rest": 8}, "states_at_the_fermi_level_per_eV_per_atom_of_its_element": {"Ag 4d": 0.071, "Ga 4s": 0.086, "Ga 4p": 0.38}}, "structure": {"cell": {"a": 6.319, "c": 5.41}, "sites": [["Ag", "4a", 0, 0, 0.25], ["Ga", "8h", 0.1441, 0.6441, 0]], "relaxed_in": "r²SCAN", "starting_structure": "a guess, made by putting other elements into another crystal's structure, and relaxing or resizing it with learned potentials"}, "ground_state": {"method": "r²SCAN", "program": "our DFT code", "energy_above_hull_meV_per_atom": 114, "magnetic_order": "none"}, "notes_on_the_results": {"notes": ["Within 1.5 eV of the Fermi level the density of states, per eV and atom and averaged over about 0.1 eV, is highest (0.37) at −0.75 eV. Within 1.5 eV of the Fermi level it is lowest (0.29) at +0.65 eV.", "The remaining notes are on the crystal's structure and ground state.", "Another structure of this formula, one built by analogy with a form of CuGa₂, in space group P4/mmm, lies 60 meV per atom below the crystal."]}, "run_times": {"this_property": ["Our DFT code, r²SCAN single point with density of states (6 atoms, 9×9×9 k-mesh, 16×16×16 k-mesh for the density of states): 10 s on 16 vCPUs (Intel Xeon)."]}}